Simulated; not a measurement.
{"formula": "Ra2AsBr", "space_group": "R-3m", "property": "orbital make-up of the electronic states", "method": {"name": "r²SCAN+rVV10, with Löwdin's projections of the states", "program": "our DFT code", "known_error": "In our tests on 61 crystals, our DFT code and VASP agreed within 0.05 eV on a centre and 1 point on a share nine times in ten, but another choice of orbitals often changes a share by 10 to 60% of itself, and typically moves a centre by 0.1 eV, or by 0.3 for an early metal's d and 0.7 for a metal's p."}, "notes": ["Our DFT code projects the states on free atoms' orbitals, made orthogonal by Löwdin's method, and our own script averages over energy, so counts and shares are approximate.", "A shell's centre is the mean energy of the middle 80% of its filled states, over all its element's atoms, and its marks are the means around their 10% and 90% points. Its count includes its share of the bonds, so a formally empty shell has one too.", "Energies are from the valence-band top, and states are counted down to −17 eV. A shell may have gaps between its marks, so its centre is a mean and needn't be a level. Weight in a distant band can pull a mark far out, and the centre too.", "The shares of the highest filled and the lowest empty state are means over any states that are degenerate with them. Those within 0.3 eV can differ, since a flatter band nearby can outweigh that state.", "The rest of the states lies in shells that aren't named, such as most elements' outer s, or in no orbital, as between the atoms. Most metals' empty p shells aren't projected on, so their neighbours' counts and shares take in part of that weight.", "The empty d shell of Ra is projected on for the shares, and not for the counts.", "The d shell of Ra is wide enough to take in part of the neighbours' states, so its weight in the filled states can be too high.", "These states are calculated without spin–orbit coupling, which would split Br 4p.", "The remaining notes are on the crystal's structure and ground state.", "Nearly all the compounds of Ra from which the hull is built are copies of like elements' compounds, so a missing competing phase is likelier than usual.", "The gap in r²SCAN+rVV10 is typically 20 to 30% too narrow, by our tests."], "values": {"filled_shells": {"As 4s": {"electrons_per_atom": 1.8, "centre_eV": -8.25, "lower_mark_eV": -10.4, "upper_mark_eV": -8.1}, "As 4p": {"electrons_per_atom": 5.0, "centre_eV": -0.36, "lower_mark_eV": -1.4, "upper_mark_eV": -0.1}, "Br 4p": {"electrons_per_atom": 5.8, "centre_eV": -4.17, "lower_mark_eV": -4.4, "upper_mark_eV": -4.0}}, "shares_within_0.3_eV_of_the_valence_band_top_percent": {"As 4p": 70, "Ra 6d": 24, "Br 4p": 1, "the rest": 5}, "shares_within_0.3_eV_of_the_conduction_band_bottom_percent": {"Ra 6d": 89, "As 4p": 1, "As 4s": 1, "Br 4p": 1, "the rest": 8}, "shares_of_the_highest_filled_state_percent": {"As 4p": 73, "Ra 6d": 21, "Br 4p": 2, "the rest": 4}, "shares_of_the_lowest_empty_state_percent": {"Ra 6d": 98, "the rest": 2}}, "structure": {"cell": {"a": 4.906, "c": 23.971}, "sites": [["Ra", "6c", 0, 0, 0.2598], ["As", "3a", 0, 0, 0], ["Br", "3b", 0, 0, 0.5]], "relaxed_in": "r²SCAN+rVV10", "starting_structure": "a guess, made by putting other elements into another crystal's structure, with its cell estimated from like compounds, by learned potentials and a fit to DFT's volumes"}, "ground_state": {"method": "r²SCAN+rVV10", "program": "our DFT code", "energy_above_hull_meV_per_atom": 0, "magnetic_order": "none"}, "run_times": {"this_property": ["Our DFT code, r²SCAN+rVV10 single point with density of states, 2 runs (4 atoms, 6×6×6 k-mesh, 13×13×13 k-mesh for the density of states): 10 to 23 s each on 16 vCPUs.", "Of these, the runs added for the analysis of the shells (methods run: r²SCAN+rVV10) used 6.1 vCPU-minutes.", "Of these, the runs added for the analysis of the band edges (methods run: r²SCAN+rVV10) used 2.7 vCPU-minutes.", "A calculation may also rest on runs that weren't added for it."]}}